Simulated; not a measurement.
{"subject": "Diffusion of Ag along the coincidence interface of Cu(111) with β-Si3N4(0001)", "series": ["Solutes and the host's own atoms diffusing along the coincidence interface of Cu(111) with β-Si3N4(0001), in which the moving element changes", "Diffusion of Ag along interfaces of Cu (fcc), in which the liner or cap changes"], "method": "Plane-wave PAW r²SCAN, at a cutoff of 510 eV, with no spin–orbit coupling, zero-point energy, tunnelling or entropy. The periodic cell has 116 sites and one defect, 7.6 Å from its images. Its size is fixed, as are the atoms at its second interface, 14.0 Å away through the Cu and 11.9 Å on the other side. The perfect crystal's cell has 108 sites, and meshes that are about as dense. A learned potential proposed the defect's forms and the hops between them, some of several atoms at once, from 4.5 Å into the Cu, where heights are negative, to 1.0 Å beyond the interface. The guest wasn't tried on the sites of the Si3N4 or inside that, where it may lie lower. An optimiser of ours then relaxed on r²SCAN's forces the forms that might be lowest, and the forms and saddles of the lowest routes, aiming at 0.03 eV/Å, on 6 k-points and with a Gaussian smearing of 0.25 eV. Those runs had no spin. It passed by those of the host's hops that the potential, corrected by the case's DFT results, put about 0.3 eV or more under their route's top. Hops in which atoms pass from site to site in a ring round the cell were left out. Each relaxed hop was traced from end to end, in steps that move no atom by more than about 1 Å, so a short one may have no points but its ends and its top. No frequencies were calculated. Each energy is a single point on 42 k-points, with a search for lower electronic states, extrapolated from a smearing of 0.15 eV. There the program solves a few k-points and interpolates to the rest, and the search's trials take a coarser mesh. The other methods are such single points on r²SCAN's deciding structures, on 42 k-points, scaled to their own volume of Cu: PBEsol (480 eV, lengths × 0.9964) and RPBE (480 eV, lengths × 1.0269). Lengths, charges and moments are r²SCAN's. A route is a chain of hops that carries Ag on without end, at least partly along the named direction, and its migration barrier is its highest point over that defect's lowest form. A guest and its vacancy or extra atom travel together, within about half the cell's width, so routes on which they part are left out. Each activation energy counts from the lowest state in its own cell, so where the interface binds the mover it can have a higher one than the crystal and still carry more. An activation energy adds the cost of forming that defect from the lowest state of Ag in the same cell, with the host's atoms taken from or given to the perfect crystal.", "known_errors": "In random cases without a gap, a second search, twice as hard and on another potential, changed the easiest direction's value by 0.03 eV on average (2% of the mean value), and by over 0.1 eV in 4 of 32, and the other direction's by 0.02 eV on average (1% of the mean value), and by over 0.1 eV in 3 of 32. In tests, mostly of metals' grain boundaries, a new search in a cell of about twice the area changed the easiest direction's value by 0.15 eV on average (8% of the mean value), and by over 0.1 eV in 7 of 12, and the other direction's by 0.13 eV on average (6% of the mean value), and by over 0.1 eV in 3 of 11. One ordered boundary or interface at 0 K isn't a real one, which is more disordered and has many routes.", "lab_check": "This sort missed its lab check, of activation energies along wires' interfaces. Differences between liners or caps were off by 0.39 eV, or 128% of their measured size. Real liners and caps are often amorphous, and ours are crystals.", "clean_interface": {"method": "r²SCAN", "surface_cells_of_wire_and_partner": [9, 1], "angle_between_their_shortest_lattice_vectors_deg": 0.0, "wire_strain_percent": 0, "partner_principal_strains_percent": [-0.3, -0.3], "wire_thickness_A": 14.0, "partner_thickness_A": 11.8, "wire_atoms_in_a_full_layer": 9, "wire_atoms_added_at_the_interface": -3, "wires_outer_layers": [{"atoms": 6, "spacing_from_the_partners_first_layer_A": 1.36}], "pairs_across_the_interface": {"Cu-N": {"shortest_A": 2.0, "within_2.44_A": {"pairs_per_nm2": 12.0, "mean_A": 2.01}}, "Cu-Si": {"shortest_A": 2.43, "within_2.92_A": {"pairs_per_nm2": 12.0, "mean_A": 2.51}}}, "work_of_parting_one_layer_within_the_wire_J_m2": 2.68, "found_by": "learned potentials' searches over translations and the number of the wire's atoms, with the lowest forms relaxed in r²SCAN. The orientation and termination were chosen, and the interface was kept sharp."}, "doubts": ["Some of these results are doubtful; see the notes after them."], "in_the_perfect_crystal": [{"defect": "Ag on a site", "searched": {"PET-MAD": {"starts": 5, "forms": 1}, "r²SCAN": {"forms": 1}}, "forms": [{"form": "A", "Ag": {"neighbours_A": {"Cu": [2.59, 2.59, 2.59, 2.59, 2.59, 2.59, 2.59, 2.59, 2.59, 2.59, 2.59, 2.6]}, "next_atom_beyond_those_A": 3.57, "Voronoi_volume_A3": 12.3, "from_the_nearest_Cu_site_A": 0.0, "Bader_charge_e": -0.17}, "over_the_lowest_form_eV": {"r²SCAN": 0.0}}], "lowest_form_over_the_lowest_state_of_Ag_here_eV": {"r²SCAN": 0.0, "PBEsol": 0.0, "RPBE": 0.0}}, {"defect": "Ag in place of Cu, with one Cu vacancy", "searched": {"PET-MAD": {"starts": 20, "forms": 6, "paths": 13}, "r²SCAN": {"forms": 2, "paths": 2, "further_tops_looked_at": 1}}, "forms": [{"form": "A", "Ag": {"neighbours_A": {"Cu": [2.55, 2.55, 2.55, 2.55, 2.59, 2.59, 2.63, 2.64, 2.64, 2.64, 2.69]}, "next_atom_beyond_those_A": 3.43, "Voronoi_volume_A3": 13.5, "from_the_nearest_Cu_site_A": 0.14, "Bader_charge_e": -0.15}, "emptiest_Cu_site_before_it_was_emptied": {"neighbours_A": {"Cu": [2.53, 2.53, 2.53, 2.53, 2.53, 2.53, 2.53, 2.53, 2.53, 2.53, 2.53, 2.53]}, "next_atom_beyond_those_A": 3.58, "Voronoi_volume_A3": 11.4}, "nearest_atom_to_that_site_now_A": 2.38, "Ag_to_that_A": 2.38, "over_the_lowest_form_eV": {"r²SCAN": 0.0}}, {"form": "B", "Ag": {"neighbours_A": {"Cu": [2.58, 2.59, 2.59, 2.59, 2.59, 2.59, 2.6, 2.6, 2.6, 2.6, 2.6, 2.6]}, "next_atom_beyond_those_A": 3.56, "Voronoi_volume_A3": 12.3, "from_the_nearest_Cu_site_A": 0.02, "Bader_charge_e": -0.17}, "emptiest_Cu_site_before_it_was_emptied": {"neighbours_A": {"Cu": [2.53, 2.53, 2.53, 2.53, 2.53, 2.53, 2.53, 2.53, 2.53, 2.53, 2.53, 2.53]}, "next_atom_beyond_those_A": 3.58, "Voronoi_volume_A3": 11.4}, "nearest_atom_to_that_site_now_A": 2.45, "Ag_to_that_A": 4.36, "over_the_lowest_form_eV": {"r²SCAN": 0.15}}], "lowest_form_over_the_lowest_state_of_Ag_here_eV": {"r²SCAN": 1.0, "PBEsol": 1.11, "RPBE": 0.87}, "main_hops": [{"hop": 1, "between_forms": ["A", "A"], "atoms_that_move_A": [["Ag", 2.24]], "Ag_at_the_top": {"neighbours_A": {"Cu": [2.44, 2.44, 2.44, 2.44, 2.77, 2.77, 2.77, 2.77]}, "next_atom_beyond_those_A": 3.3, "Voronoi_volume_A3": 15.3, "Bader_charge_e": -0.05}, "top_over_its_two_ends_eV": {"r²SCAN": [0.63, 0.63]}, "top_over_the_lowest_form_eV": {"r²SCAN": 0.63}}, {"hop": 2, "between_forms": ["A", "B"], "atoms_that_move_A": [["Cu", 2.43]], "Cu_at_the_top": {"neighbours_A": {"Cu": [2.34, 2.34, 2.34, 2.34]}, "next_atom_beyond_those_A": 2.72, "Voronoi_volume_A3": 14.4, "Bader_charge_e": 0.08}, "top_over_its_two_ends_eV": {"r²SCAN": [0.8, 0.65]}, "top_over_the_lowest_form_eV": {"r²SCAN": 0.8}}], "lowest_route_in_any_direction": {"hops_in_a_repeat": 7, "repeat_A": 2.53, "highest_hop": 2, "migration_barrier_eV": {"r²SCAN": 0.8, "PBEsol": 0.81, "RPBE": 0.69}}}, {"defect": "Ag as an interstitial, or on a site beside an interstitial Cu atom", "not_calculated": "The learned potential put this defect's forms, and any routes that it found, over 1 eV above another's."}], "at_the_interface": [{"defect": "Ag on a site", "searched": {"PET-MAD": {"starts": 21, "forms": 5}, "r²SCAN": {"forms": 4}}, "forms": [{"form": "A", "Ag": {"height_A": -2.52, "neighbours_A": {"Cu": [2.55, 2.55, 2.56, 2.56, 2.58, 2.6, 2.64, 2.68, 2.72, 2.72]}, "next_atom_beyond_those_A": 3.35, "Voronoi_volume_A3": 14.5, "from_the_nearest_Cu_site_A": 0.25, "Bader_charge_e": -0.09}, "over_the_lowest_form_eV": {"r²SCAN": 0.0}}], "lowest_form_over_the_lowest_state_of_Ag_here_eV": {"r²SCAN": 0.0, "PBEsol": 0.0, "RPBE": 0.0}}, {"defect": "Ag in place of Cu, with one Cu vacancy", "searched": {"PET-MAD": {"starts": 102, "forms": 70, "paths": 281}, "r²SCAN": {"forms": 16, "paths": 10, "further_tops_looked_at": 10}}, "forms": [{"form": "A", "Ag": {"height_A": -1.95, "neighbours_A": {"Cu": [2.62, 2.62, 2.67, 2.68, 2.69, 2.71, 2.84, 3.12, 3.13, 3.16, 3.27], "N": [2.93, 3.21], "Si": [2.96, 3.31]}, "next_atom_beyond_those_A": 3.99, "Voronoi_volume_A3": 16.6, "from_the_nearest_Cu_site_A": 0.81, "Bader_charge_e": 0.04}, "emptiest_Cu_site_before_it_was_emptied": {"height_A": -0.68, "neighbours_A": {"N": [2.01]}, "next_atom_beyond_those_A": 2.46, "Voronoi_volume_A3": 12.8}, "nearest_atom_to_that_site_now_A": 1.82, "Ag_to_that_A": 1.82, "over_the_lowest_form_eV": {"r²SCAN": 0.0}}, {"form": "B", "Ag": {"height_A": -2.6, "neighbours_A": {"Cu": [2.49, 2.54, 2.55, 2.6, 2.6, 2.6, 2.61, 2.65, 2.65, 2.66, 2.7]}, "next_atom_beyond_those_A": 3.31, "Voronoi_volume_A3": 13.3, "from_the_nearest_Cu_site_A": 0.2, "Bader_charge_e": -0.15}, "emptiest_Cu_site_before_it_was_emptied": {"height_A": -2.75, "neighbours_A": {"Cu": [2.49, 2.49, 2.51, 2.51, 2.51, 2.51, 2.51, 2.51, 2.52, 2.56]}, "next_atom_beyond_those_A": 3.47, "Voronoi_volume_A3": 13.0}, "nearest_atom_to_that_site_now_A": 2.36, "Ag_to_that_A": 4.18, "over_the_lowest_form_eV": {"r²SCAN": 0.51}}, {"form": "C", "Ag": {"height_A": -2.62, "neighbours_A": {"Cu": [2.48, 2.55, 2.57, 2.59, 2.6, 2.61, 2.62, 2.64, 2.65, 2.67]}, "next_atom_beyond_those_A": 3.39, "Voronoi_volume_A3": 14.2, "from_the_nearest_Cu_site_A": 0.13, "Bader_charge_e": -0.14}, "emptiest_Cu_site_before_it_was_emptied": {"height_A": -2.68, "neighbours_A": {"Cu": [2.41, 2.51, 2.51, 2.53, 2.54, 2.55, 2.55, 2.56, 2.56, 2.56, 2.56]}, "next_atom_beyond_those_A": 3.48, "Voronoi_volume_A3": 12.3}, "nearest_atom_to_that_site_now_A": 2.26, "Ag_to_that_A": 2.66, "over_the_lowest_form_eV": {"r²SCAN": 0.69}}, {"form": "D", "Ag": {"height_A": -2.65, "neighbours_A": {"Cu": [2.49, 2.56, 2.57, 2.57, 2.61, 2.61, 2.61, 2.61, 2.66, 2.66]}, "next_atom_beyond_those_A": 3.43, "Voronoi_volume_A3": 14.1, "from_the_nearest_Cu_site_A": 0.04, "Bader_charge_e": -0.15}, "emptiest_Cu_site_before_it_was_emptied": {"height_A": -2.68, "neighbours_A": {"Cu": [2.41, 2.51, 2.51, 2.53, 2.54, 2.55, 2.55, 2.56, 2.56, 2.56, 2.56]}, "next_atom_beyond_those_A": 3.48, "Voronoi_volume_A3": 12.3}, "nearest_atom_to_that_site_now_A": 2.36, "Ag_to_that_A": 2.57, "over_the_lowest_form_eV": {"r²SCAN": 0.72}}], "lowest_form_over_the_lowest_state_of_Ag_here_eV": {"r²SCAN": 0.45, "PBEsol": 0.54, "RPBE": 0.39}, "main_hops": [{"hop": 1, "between_forms": ["A", "one that isn't listed"], "atoms_that_move_A": [["Cu", 2.4]], "Cu_at_the_top": {"height_A": -0.78, "neighbours_A": {"N": [1.84]}, "next_atom_beyond_those_A": 2.3, "Voronoi_volume_A3": 13.7, "Bader_charge_e": 0.31}, "top_over_the_lowest_form_eV": {"r²SCAN": 1.1}}, {"hop": 2, "between_forms": ["C", "D"], "atoms_that_move_A": [["Ag", 2.66]], "Ag_at_the_top": {"height_A": -2.76, "neighbours_A": {"Cu": [2.4, 2.46, 2.55, 2.56, 2.67, 2.69, 2.81, 2.84]}, "next_atom_beyond_those_A": 3.15, "Voronoi_volume_A3": 15.4, "Bader_charge_e": -0.08}, "top_over_its_two_ends_eV": {"r²SCAN": [0.43, 0.4]}, "top_over_the_lowest_form_eV": {"r²SCAN": 1.12}}, {"hop": 3, "between_forms": ["C", "D"], "atoms_that_move_A": [["Cu", 2.59]], "Cu_at_the_top": {"height_A": -2.73, "neighbours_A": {"Cu": [2.32, 2.37, 2.47, 2.58, 2.59, 2.65, 2.71, 2.83], "Ag": [2.75]}, "next_atom_beyond_those_A": 2.97, "Voronoi_volume_A3": 13.9, "Bader_charge_e": 0.05}, "top_over_its_two_ends_eV": {"r²SCAN": [0.45, 0.42]}, "top_over_the_lowest_form_eV": {"r²SCAN": 1.14}}, {"hop": 4, "between_forms": ["B", "C"], "atoms_that_move_A": [["Cu", 2.54]], "Cu_at_the_top": {"height_A": -2.56, "neighbours_A": {"Cu": [2.34, 2.41, 2.42, 2.57, 2.72, 2.89]}, "next_atom_beyond_those_A": 2.97, "Voronoi_volume_A3": 16.0, "Bader_charge_e": 0.11}, "top_over_its_two_ends_eV": {"r²SCAN": [0.67, 0.49]}, "top_over_the_lowest_form_eV": {"r²SCAN": 1.18}}], "lowest_route_along_[-101]": {"highest_hop": 4, "migration_barrier_eV": {"r²SCAN": 1.18, "PBEsol": 1.15, "RPBE": 1.01}}, "lowest_route_along_[1-21]": {"highest_hop": 4, "migration_barrier_eV": {"r²SCAN": 1.18, "PBEsol": 1.15, "RPBE": 1.01}}}, {"defect": "Ag as an interstitial, or on a site beside an interstitial Cu atom", "searched": {"PET-MAD": {"starts": 179, "forms": 41, "paths": 866}, "r²SCAN": {"forms": 21, "paths": 9, "further_tops_looked_at": 9}}, "forms": [{"form": "A", "Ag": {"height_A": -2.59, "neighbours_A": {"Cu": [2.57, 2.57, 2.57, 2.59, 2.59, 2.61, 2.65, 2.7, 2.7, 2.7, 2.71]}, "next_atom_beyond_those_A": 3.34, "Voronoi_volume_A3": 14.1, "from_the_nearest_Cu_site_A": 0.2, "Bader_charge_e": -0.11}, "Cu_atom_farthest_off_a_site": {"height_A": -1.21, "neighbours_A": {"N": [2.08], "Si": [2.21], "Cu": [2.27, 2.33, 2.47, 2.48, 2.64]}, "next_atom_beyond_those_A": 2.69, "Voronoi_volume_A3": 11.8, "from_the_nearest_Cu_site_A": 1.86}, "Ag_to_that_A": 2.7, "host_atoms_well_off_their_sites": 1, "over_the_lowest_form_eV": {"r²SCAN": 0.0}}, {"form": "B", "Ag": {"height_A": -0.74, "neighbours_A": {"N": [2.25], "Cu": [2.52, 2.58, 2.61, 2.63, 2.65, 2.8, 2.82, 2.84], "Si": [2.7]}, "next_atom_beyond_those_A": 3.14, "Voronoi_volume_A3": 14.1, "from_the_nearest_Cu_site_A": 0.1, "Bader_charge_e": 0.08}, "Cu_atom_farthest_off_a_site": {"height_A": -1.18, "neighbours_A": {"N": [1.95], "Cu": [2.33, 2.34, 2.34]}, "next_atom_beyond_those_A": 2.61, "Voronoi_volume_A3": 12.8, "from_the_nearest_Cu_site_A": 2.09}, "Ag_to_that_A": 2.84, "host_atoms_well_off_their_sites": 1, "over_the_lowest_form_eV": {"r²SCAN": 0.03}}, {"form": "C", "Ag": {"height_A": -2.62, "neighbours_A": {"Cu": [2.5, 2.55, 2.56, 2.58, 2.59, 2.62, 2.65, 2.65, 2.69, 2.71, 2.71]}, "next_atom_beyond_those_A": 3.07, "Voronoi_volume_A3": 13.3, "from_the_nearest_Cu_site_A": 0.15, "Bader_charge_e": -0.11}, "Cu_atom_farthest_off_a_site": {"height_A": -1.19, "neighbours_A": {"N": [1.95], "Cu": [2.32, 2.33, 2.35]}, "next_atom_beyond_those_A": 2.63, "Voronoi_volume_A3": 12.6, "from_the_nearest_Cu_site_A": 2.11}, "Ag_to_that_A": 3.07, "host_atoms_well_off_their_sites": 1, "over_the_lowest_form_eV": {"r²SCAN": 0.04}}, {"form": "D", "Ag": {"height_A": -1.25, "neighbours_A": {"N": [2.15], "Cu": [2.4, 2.41, 2.41, 2.8, 2.81, 2.82], "Si": [2.7, 2.71, 2.72]}, "next_atom_beyond_those_A": 3.25, "Voronoi_volume_A3": 13.9, "from_the_nearest_Cu_site_A": 2.07, "Bader_charge_e": 0.01}, "over_the_lowest_form_eV": {"r²SCAN": 0.75}}], "lowest_form_over_the_lowest_state_of_Ag_here_eV": {"r²SCAN": 0.55, "PBEsol": 0.54, "RPBE": 0.31}, "main_hops": [{"hop": 1, "between_forms": ["D", "B"], "atoms_that_move_A": [["Ag", 2.9], ["Cu", 2.85], ["Cu", 2.79]], "Ag_at_the_top": {"height_A": -1.0, "neighbours_A": {"Cu": [2.34, 2.44, 2.61, 2.73, 2.8, 2.84], "N": [2.4, 2.64], "Si": [2.44, 2.82]}, "next_atom_beyond_those_A": 3.01, "Voronoi_volume_A3": 14.1, "Bader_charge_e": -0.01}, "top_over_its_two_ends_eV": {"r²SCAN": [1.01, 1.73]}, "top_over_the_lowest_form_eV": {"r²SCAN": 1.76}}], "lowest_route_along_[-101]": {"hops_in_a_repeat": 5, "repeat_A": {"[-101]": 3.79, "[1-21]": 6.57}, "highest_hop": 1, "migration_barrier_eV": {"r²SCAN": 1.76, "PBEsol": 1.86, "RPBE": 1.48}}, "lowest_route_along_[1-21]": {"hops_in_a_repeat": 5, "repeat_A": {"[-101]": 3.79, "[1-21]": 6.57}, "highest_hop": 1, "migration_barrier_eV": {"r²SCAN": 1.76, "PBEsol": 1.86, "RPBE": 1.48}}}], "result": {"in the perfect crystal": {"carried_in_r²SCAN_by": "Ag in place of Cu, with one Cu vacancy", "activation_energy_eV": {"r²SCAN": 1.8, "PBEsol": 1.92, "RPBE": 1.56}}, "along [-101]": {"carried_in_r²SCAN_by": "Ag in place of Cu, with one Cu vacancy", "activation_energy_eV": {"r²SCAN": 1.63, "PBEsol": 1.69, "RPBE": 1.4}}, "along [1-21]": {"carried_in_r²SCAN_by": "Ag in place of Cu, with one Cu vacancy", "activation_energy_eV": {"r²SCAN": 1.63, "PBEsol": 1.69, "RPBE": 1.4}}, "segregation_energy_eV_negative_if_bound": {"r²SCAN": -0.29, "PBEsol": -0.27, "RPBE": -0.25}, "easiest_top_over_the_lowest_state_in_the_perfect_crystal_eV": {"r²SCAN": 1.33, "PBEsol": 1.43, "RPBE": 1.15}, "easiest_direction_less_the_perfect_crystal_eV": {"r²SCAN": -0.17, "PBEsol": -0.23, "RPBE": -0.16}, "agreement": "The methods agree on the sign. In r²SCAN, PBEsol and RPBE the activation energy is lower along the interface. They span 0.07 eV, or 30% of the largest.", "with_the_segregation_energy_counted": {"about": "That difference plus the segregation energy is the change in the activation energy of the flux of Ag, while it's dilute and in equilibrium with the perfect crystal. A strongly bound one soon fills its sites, and then gains less.", "easiest_direction_less_the_perfect_crystal_eV": {"r²SCAN": -0.47, "PBEsol": -0.5, "RPBE": -0.41}, "agreement": "The methods agree on the sign. In r²SCAN, PBEsol and RPBE that flux has a lower activation energy along the interface. They span 0.09 eV, or 18% of the largest."}, "log10_rates": {"about": "The common logarithm of (kT/h) exp(−E/kT), per second, with that activation energy as E. The prefactor is assumed, and entropies and correlation are left out, so it may be off by a few powers of ten.", "at_100_C": {"easiest direction": {"r²SCAN": -9.1, "PBEsol": -9.9, "RPBE": -6.0, "spread": 3.9}, "perfect crystal": {"r²SCAN": -11.4, "PBEsol": -13.0, "RPBE": -8.2, "spread": 4.8}}, "at_400_C": {"easiest direction": {"r²SCAN": 0.9, "PBEsol": 0.5, "RPBE": 2.7, "spread": 2.2}, "perfect crystal": {"r²SCAN": -0.3, "PBEsol": -1.2, "RPBE": 1.5, "spread": 2.7}}}}, "structures": {"of": "Ag in place of Cu, with one Cu vacancy, at the interface, relaxed in r²SCAN", "cell_A": [[7.5849, 0.0, 0.0], [-3.7924, 6.5687, 0.0], [0.0, 0.0, 25.8632]], "interface_at_z_A": 12.93, "symbols": "Si Si Si N N N N Si Si Si N N N N Cu Cu Cu Cu Cu Cu Cu Cu Cu Si Si Si N N N N Si Si Si N N N N Si Si Si N N N N Si Si Si N N N N Si Si Si N N N N Si Si Si N N N N Cu Cu Cu Cu Cu Cu Cu Cu Cu Cu Cu Cu Cu Cu Cu Cu Cu Cu Cu Cu Cu Cu Cu Cu Cu Cu Cu Cu Cu Cu Cu Cu Cu Cu Cu Cu Cu Cu Cu Cu Cu Cu Cu Cu Cu Cu Cu Cu Cu Ag", "lowest_form_A": [[0.22, 2.67, 22.4], [1.38, 5.42, 22.4], [-1.58, 5.06, 22.4], [0.01, 4.39, 22.44], [6.22, 1.98, 22.35], [2.78, 4.4, 22.35], [2.4, 0.21, 22.35], [3.6, 3.95, 23.8], [2.38, 1.15, 23.8], [5.42, 1.49, 23.8], [3.8, 2.2, 23.8], [-2.41, 4.61, 23.84], [1.02, 2.18, 23.84], [1.41, 6.37, 23.84], [2.53, 3.04, 25.83], [1.3, 5.21, 25.47], [3.7, 0.68, 25.83], [5.16, 2.87, 25.83], [3.75, 5.14, 25.85], [6.37, 0.77, 25.85], [0.07, 2.86, 25.47], [-1.35, 5.09, 25.47], [1.28, 0.68, 25.85], [0.22, 2.65, 13.6], [1.36, 5.49, 13.65], [-1.65, 5.03, 13.59], [-0.0, 4.39, 13.47], [6.2, 2.04, 13.65], [2.74, 4.51, 13.67], [2.4, 0.19, 13.6], [3.56, 3.96, 15.06], [2.4, 1.17, 15.05], [5.35, 1.55, 15.08], [3.77, 2.23, 14.98], [-2.41, 4.61, 15.11], [1.01, 2.2, 15.09], [1.33, 6.41, 15.13], [0.19, 2.68, 16.54], [1.38, 5.43, 16.56], [-1.59, 5.09, 16.54], [-0.0, 4.4, 16.52], [6.19, 1.98, 16.55], [2.78, 4.42, 16.55], [2.38, 0.24, 16.53], [3.59, 3.93, 17.99], [2.4, 1.18, 17.99], [5.37, 1.52, 18.0], [3.79, 2.21, 17.98], [-2.41, 4.63, 18.0], [1.0, 2.19, 18.0], [1.4, 6.37, 18.02], [0.2, 2.68, 19.46], [1.39, 5.42, 19.47], [-1.58, 5.08, 19.46], [0.0, 4.39, 19.47], [6.2, 1.97, 19.46], [2.79, 4.41, 19.46], [2.38, 0.23, 19.45], [3.6, 3.92, 20.9], [2.41, 1.17, 20.9], [5.38, 1.51, 20.91], [3.8, 2.2, 20.93], [-2.4, 4.62, 20.92], [1.01, 2.19, 20.92], [1.41, 6.36, 20.93], [3.8, 2.18, 1.99], [2.5, 4.4, 1.98], [1.26, 6.55, 1.95], [-1.22, 2.2, 1.97], [-2.51, 4.37, 1.96], [0.01, -0.0, 2.02], [1.27, 2.2, 1.96], [0.01, 4.37, 1.67], [-1.26, 6.51, 1.97], [5.08, 1.44, 4.02], [3.8, 3.64, 4.03], [2.53, 5.82, 4.04], [0.02, 1.45, 4.04], [-1.24, 3.64, 3.99], [-2.52, 5.81, 4.04], [2.53, 1.43, 4.03], [1.26, 3.64, 4.0], [0.01, 5.8, 3.99], [0.01, 2.9, 6.1], [-1.25, 5.07, 6.09], [1.27, 0.7, 6.1], [2.53, 2.89, 6.09], [1.27, 5.07, 6.1], [3.8, 0.69, 6.07], [5.07, 2.89, 6.06], [3.8, 5.08, 6.1], [6.33, 0.7, 6.08], [1.27, 2.16, 8.18], [0.03, 4.32, 8.19], [2.53, -0.05, 8.14], [3.8, 2.15, 8.12], [2.52, 4.33, 8.21], [5.07, -0.04, 8.13], [6.32, 2.14, 8.14], [-2.52, 4.35, 8.13], [0.01, -0.05, 8.16], [2.58, 1.4, 10.17], [0.02, 5.78, 10.17], [5.04, 1.42, 10.22], [3.84, 3.6, 10.21], [2.52, 5.8, 10.23], [-0.02, 1.4, 10.2], [-1.27, 3.61, 10.17], [-2.5, 5.8, 10.27], [6.25, 0.61, 12.25], [5.13, 2.98, 12.25], [3.89, 5.07, 12.23], [1.21, 0.98, 12.21], [3.79, 0.59, 12.22], [1.29, 3.53, 10.98]], "top_of_the_easiest_route_A": [[0.22, 2.67, 22.4], [1.38, 5.42, 22.4], [-1.58, 5.06, 22.4], [0.01, 4.39, 22.44], [6.22, 1.98, 22.35], [2.78, 4.4, 22.35], [2.4, 0.21, 22.35], [3.6, 3.95, 23.8], [2.38, 1.15, 23.8], [5.42, 1.49, 23.8], [3.8, 2.2, 23.8], [-2.41, 4.61, 23.84], [1.02, 2.18, 23.84], [1.41, 6.37, 23.84], [2.53, 3.04, 25.83], [1.3, 5.21, 25.47], [3.7, 0.68, 25.83], [5.16, 2.87, 25.83], [3.75, 5.14, 25.85], [6.37, 0.77, 25.85], [0.07, 2.86, 25.47], [-1.35, 5.09, 25.47], [1.28, 0.68, 25.85], [0.25, 2.69, 13.6], [1.36, 5.52, 13.61], [-1.64, 5.04, 13.61], [-0.01, 4.42, 13.48], [6.21, 2.1, 13.68], [2.69, 4.41, 13.65], [2.38, 0.19, 13.63], [3.56, 3.93, 15.07], [2.39, 1.16, 15.06], [5.37, 1.56, 15.09], [3.77, 2.21, 14.99], [-2.44, 4.62, 15.12], [1.01, 2.2, 15.11], [1.39, 6.4, 15.12], [0.19, 2.69, 16.55], [1.38, 5.43, 16.56], [-1.6, 5.09, 16.55], [-0.01, 4.41, 16.52], [6.19, 1.99, 16.56], [2.78, 4.41, 16.55], [2.38, 0.24, 16.54], [3.59, 3.92, 18.0], [2.4, 1.18, 18.0], [5.37, 1.52, 18.01], [3.79, 2.21, 17.99], [-2.42, 4.63, 18.01], [1.0, 2.19, 18.01], [1.4, 6.37, 18.02], [0.2, 2.68, 19.47], [1.38, 5.42, 19.47], [-1.59, 5.08, 19.47], [-0.0, 4.39, 19.47], [6.2, 1.97, 19.46], [2.79, 4.41, 19.46], [2.38, 0.23, 19.45], [3.6, 3.92, 20.91], [2.4, 1.17, 20.91], [5.38, 1.51, 20.91], [3.79, 2.2, 20.93], [-2.4, 4.62, 20.92], [1.01, 2.19, 20.92], [1.4, 6.36, 20.93], [3.81, 2.18, 1.98], [2.5, 4.39, 1.97], [1.27, 6.54, 1.95], [-1.21, 2.2, 1.97], [-2.5, 4.36, 1.95], [0.01, -0.01, 2.01], [1.27, 2.19, 1.95], [0.01, 4.37, 1.67], [-1.25, 6.51, 1.96], [5.09, 1.43, 4.01], [3.81, 3.63, 4.01], [2.54, 5.81, 4.03], [0.03, 1.44, 4.04], [-1.23, 3.64, 4.0], [-2.5, 5.81, 4.03], [2.54, 1.42, 4.0], [1.26, 3.63, 3.99], [0.02, 5.79, 3.98], [0.01, 2.88, 6.11], [-1.23, 5.07, 6.12], [1.31, 0.7, 6.08], [2.54, 2.88, 6.05], [1.27, 5.05, 6.08], [3.82, 0.68, 6.06], [5.08, 2.88, 6.07], [3.83, 5.06, 6.06], [6.35, 0.68, 6.07], [1.25, 2.15, 8.16], [0.0, 4.28, 8.24], [2.57, -0.05, 8.19], [3.78, 2.15, 8.11], [2.6, 4.34, 8.09], [5.07, -0.06, 8.09], [6.3, 2.09, 8.14], [-2.47, 4.32, 8.18], [0.11, -0.04, 8.07], [2.49, 1.42, 10.2], [1.49, 3.66, 10.13], [0.1, 5.72, 10.21], [4.93, 1.41, 10.21], [3.95, 3.59, 10.22], [-0.64, 2.73, 10.37], [-2.27, 5.66, 10.34], [2.49, 2.97, 12.26], [6.2, 0.71, 12.3], [5.18, 3.02, 12.22], [3.96, 5.13, 12.3], [1.09, 0.94, 12.16], [3.73, 0.64, 12.23], [2.74, 5.98, 10.22]]}, "notes_on_the_results": {"doubts": ["For Ag as an interstitial, or on a site beside an interstitial Cu atom, at the interface: its highest hop along [-101] moves 3 atoms at once, by 8.5 Å in all, in a cell only 7.6 Å wide, so its barrier may depend on that width.", "For Ag as an interstitial, or on a site beside an interstitial Cu atom, at the interface: its highest hop along [1-21] moves 3 atoms at once, by 8.5 Å in all, in a cell only 7.6 Å wide, so its barrier may depend on that width."]}, "run_times": ["search for forms and paths on the learned potential PET-MAD, 31 runs (107 to 117 atoms): 1 to 5,897 s each on 8 vCPUs (AMD EPYC, Intel Xeon).", "search for forms and paths on the learned potential PET-MAD, 3 runs (115 to 117 atoms): 44 to 5,107 s each on 16 vCPUs (AMD EPYC, Intel Xeon).", "r²SCAN relaxations of forms, paths and saddles in the DFT code, 79 runs (107 to 117 atoms): 86 to 5,579 s each on 8 vCPUs (AMD EPYC, AMD EPYC 9755, Intel Xeon, Intel Xeon Platinum 8375C, Intel Xeon Platinum 8488C).", "r²SCAN single point, with a search for lower electronic states, in the DFT code, 16 runs (108 to 117 atoms): 31 to 63 s each on one H100.", "PBEsol stresses of the perfect crystal, for its lattice, in the DFT code (1 atoms): 4 s on 16 vCPUs (AMD EPYC).", "PBEsol single point, with a search for lower electronic states, in the DFT code, 11 runs (107 to 117 atoms): 20 to 37 s each on one H100.", "RPBE stresses of the perfect crystal, for its lattice, in the DFT code (1 atoms): 5 s on 16 vCPUs (AMD EPYC).", "RPBE single point, with a search for lower electronic states, in the DFT code, 11 runs (107 to 117 atoms): 20 to 28 s each on one H100.", "r²SCAN relaxations of forms, paths and saddles in the DFT code, 4 runs (117 atoms): 23 to 40 s each on one H100.", "force constants on the learned potential PET-MAD, from which DFT's optimiser starts, 3 runs (117 atoms): 29 to 32 s each on 8 vCPUs (Intel Xeon).", "r²SCAN single point, with a search for lower electronic states, in the DFT code (116 atoms): 39 s on one H200.", "PBEsol single point, with a search for lower electronic states, in the DFT code (116 atoms): 24 s on one H200.", "RPBE single point, with a search for lower electronic states, in the DFT code (116 atoms): 19 s on one H200.", "r²SCAN single point, with a search for lower electronic states, in the DFT code, 4 runs (107 atoms): 468 to 1,140 s each on 16 vCPUs (AMD EPYC, Intel Xeon)."]}